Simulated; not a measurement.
{"reaction": "B(CH3)3 + CF3 → B(CH2)(CH3)2 + CHF3", "what": "Abstraction in the gas: CF3 takes H from C.", "about": "One reaction of two uncharged molecules in the gas. The first is a precursor for atomic layer or chemical vapour deposition, a fragment of one or the product of its earlier exchanges, and the other a co-reactant, etchant, by-product or radical that it may meet. Such reactions run where doses overlap, and are only analogues of those on a surface. The reaction was listed by rule, so the same pair may react faster in another way, and its molecules may never have been made. Each is taken as a monomer, though some, such as BH3 and many of Al's, dimerise. Formulas show which atoms are joined, and no multiple bonds.", "method": {"program": "PySCF 2.15.1, in Gaussian basis sets with density fitting. Elements beyond Kr have scalar-relativistic core potentials, and lighter ones no relativity.", "search": "The learned potential OrbMol-v2 searched each molecule's shapes, conformers and spins. It sought the path from random guesses with the bonds half made, and by drawing the free molecules together, and followed each saddle down on both sides. Isomers of one complex are taken to interconvert freely.", "structures": "The lowest few forms of each molecule and the lowest path's saddles were relaxed in ωB97X-D3(BJ), in def2-TZVP with def2-SVP on C and H. So were that path's intermediates, and the reactants' complex and the deepest one where the potential binds them by over 34 kJ/mol, in one whole spin. That functional also gave the harmonic vibrations (by finite differences), the dipoles, the Mayer bond orders and the Hirshfeld charges, whose free atoms are spherical, spin-restricted Hartree–Fock ones.", "energies": "Single points on those structures in def2-TZVPD, with no counterpoise correction. ωB97M-V is the main method, and each molecule has the spin that is lowest in it. Open shells are unrestricted, and so is a singlet saddle, pair's complex or molecule with a partly filled d shell, where ωB97X-D3(BJ) finds that lower. Those states were tested for stability only in that functional, from which the others start. The d⁰ molecules of Cr, Ru and Os were tested too, unless a doubt says otherwise, but are taken as open shells only where all four functionals prefer that by 8 kJ/mol or more, since exact exchange favours it. Other singlet molecules are restricted and untested. r²SCAN has no exact exchange, and usually puts barriers too low. Spin–orbit coupling is left out, but for the levels of free O, OH and halogen atoms, which are from separate first-order PBE0 runs in our DFT code.", "CCSD(T)": "On restricted Hartree–Fock orbitals with a frozen core, in def2-TZVPP, plus MP2's change on going to def2-QZVPP. It isn't extrapolated to a complete basis. Transition metals' outer s and p shells, and the d shells of Ga to Br and In to I, are correlated in these valence bases with no counterpoise correction, which overbinds their saddles and complexes (by up to 26 kJ/mol, or 39%, in a few tests in MP2).", "thermal_terms": "Ideal gases at 1 bar, of rigid rotors with unscaled harmonic vibrations, each in one conformer. The entropy of modes under about 100 cm⁻¹ is damped by Grimme's formula. All the methods share these terms.", "rates": "Transition-state theory from the free reactants over each saddle, with Eckart's tunnelling. That is in series with their meeting, as hard spheres 5 Å across, and with the products' parting, by detailed balance with such a meeting (or for a single product, with its falling apart at kT/h). They're forward rates, in the limit of high pressure, with any complex in a steady state. An error of 10 kJ/mol changes one eightfold at 300 °C. The shared entropies' error can be tenfold too, and isn't in the spread."}, "known_errors": ["Against measurements on small molecules, ωB97M-V missed three of our five marks. Its reaction enthalpies are off by 7 kJ/mol on average (8%) in 27 cases with no transition metal, which passed, and by 20 (24%) in 14 with one, which missed. Its 16 rates of abstraction are off threefold on average, which passed. Its 12 other rates are off twentyfold, and their changes between like cases by 106%, which missed. The worst are its only two of transition metals: Ti(NMe2)4 with NH3 is ten million times too slow, for no known reason, and Fe(CO)4 with H2, which changes spin, 20,000 times too fast. Its 20 activation energies are off by 7 kJ/mol (42%), which missed. In that order CCSD(T), which lacks that Ti case, is off by 6%, 16%, elevenfold, eightfold and 21%. Four more cases have no calculated rate. Nearly all the rates are of silanes and germanes, and none is of Mo, W, Ru, Rh or Ir, nor of an exchange between centres, a silylation, an addition to an oxo or a transfer of O.", "In 47 random cases with a rate, most of them small, a separate search from other random starts gave one over ten times higher in 1 (2%), by 300,000 times, and over ten times lower in 2.", "DFT refines only the potential's lowest saddle for a stage, unless that fails. "], "molecules": {"B(CH3)3": {"spin": "singlet", "reacting_bonds": ["C–H 1.11 Å, order 0.91"], "charges_e": ["C -0.22"], "dipole_D": 0.02, "symmetry_number": 6}, "CF3": {"spin": "doublet", "dipole_D": 0.29, "symmetry_number": 3}, "B(CH2)(CH3)2": {"spin": "doublet", "dipole_D": 0.38, "symmetry_number": 2}, "CHF3": {"spin": "singlet", "reacting_bonds": ["C–H 1.10 Å, order 0.99"], "charges_e": ["C +0.21"], "dipole_D": 1.66, "symmetry_number": 3}}, "reaction_enthalpy_at_298_K_kJ_mol": {"ωB97M-V": -44.4, "PW6B95-D3(BJ)": -37.0, "PBE0-D3(BJ)": -35.5, "r²SCAN-D4": -34.4, "CCSD(T)": -46.5, "range": "12.1 kJ/mol, 31% of their mean size", "signs": "agree"}, "of_which_zero_point_kJ_mol": 2.5, "reaction_entropy_at_298_K_J_mol_K": 3.0, "ωB97M-V_reaction_free_energy_at_1_bar_kJ_mol": {"100 °C": -45.9, "200 °C": -46.8, "300 °C": -47.8, "400 °C": -48.9}, "paths": [{"whole_spin": "doublet", "tries": 184, "path": "The lowest found. A lower one may exist.", "stages": [{"saddle_between": "the reactants' complex and the products' complex, by descents on the potential, whose saddle is like this one", "imaginary_mode_cm-1": "1546i", "enthalpy_over_the_free_reactants_at_298_K_kJ_mol": {"ωB97M-V": 24.6, "PW6B95-D3(BJ)": 22.3, "PBE0-D3(BJ)": 16.0, "r²SCAN-D4": 11.0, "CCSD(T)": 28.3, "range": "17.3 kJ/mol, 85% of their mean size", "signs": "agree"}, "of_which_zero_point_kJ_mol": -9.1, "entropy_at_298_K_J_mol_K": -147.9, "parting": ["C–H 1.28 Å, order 0.61"], "forming": ["C–H 1.44 Å, order 0.39"], "charge_on_the_first_reactants_atoms_e": 0.02, "spin_on_them": 0.46, "structure_Å": "C 0.00 0.00 0.00; H 0.54 -0.40 0.88; H -0.49 -0.86 -0.48; H -0.77 0.68 0.40; B 1.08 0.71 -0.90; C 1.38 2.25 -0.73; H 1.25 2.60 0.31; H 0.61 2.78 -1.32; H 2.36 2.57 -1.10; C 1.79 -0.10 -2.03; H 2.75 0.27 -2.43; H 1.00 0.13 -3.01; H 1.76 -1.20 -1.99; F 0.81 1.02 -5.09; C 0.14 0.38 -4.14; F -0.33 -0.78 -4.60; F -0.87 1.14 -3.70"}]}], "rates": {"°C": [100, 200, 300, 400], "log10_rate_constant_cm3_per_molecule_and_s": {"ωB97M-V": [-17.0, -16.4, -16.0, -15.6], "PW6B95-D3(BJ)": [-16.7, -16.2, -15.8, -15.4], "PBE0-D3(BJ)": [-15.9, -15.5, -15.2, -15.0], "r²SCAN-D4": [-15.3, -15.0, -14.8, -14.6], "CCSD(T)": [-17.5, -16.8, -16.3, -15.9], "range": [2.2, 1.8, 1.5, 1.3]}, "ωB97M-V_log10_chance_per_collision": [-7.6, -7.1, -6.7, -6.3], "ωB97M-V_limited_at_300_°C_by": "a saddle", "ωB97M-V_tunnelling_factor_at_the_highest_saddle": [4.6, 2.6, 1.9, 1.6]}, "run_times": ["search over shapes, conformers and spins, with the learned potential OrbMol-v2, 4 runs (4 to 13 atoms): 11 to 24 s each on 4 vCPUs (AMD EPYC, Intel Xeon).", "ωB97X-D3(BJ) relaxations and vibrations, and single points in four functionals, in PySCF, 4 runs (4 to 13 atoms): 54 to 278 s each on 4 vCPUs (AMD EPYC, Intel Xeon).", "search for a reaction's path, with the learned potential OrbMol-v2, 2 runs (17 atoms): 422 to 602 s each on 16 vCPUs (AMD EPYC).", "ωB97X-D3(BJ) saddle search and vibrations, and single points in four functionals, in PySCF (17 atoms): 1,373 s on 8 vCPUs (AMD EPYC).", "CCSD(T) in a triple-zeta basis, and MP2 in that and a quadruple-zeta one, in PySCF (17 atoms): 8,022 s on 32 vCPUs (AMD EPYC).", "CCSD(T) in a triple-zeta basis, and MP2 in that and a quadruple-zeta one, in PySCF, 2 runs (12 to 13 atoms): 343 to 561 s each on 8 vCPUs (AMD EPYC).", "CCSD(T) in a triple-zeta basis, and MP2 in that and a quadruple-zeta one, in PySCF, 2 runs (4 to 5 atoms): 69 to 154 s each on 4 vCPUs (AMD EPYC)."]}